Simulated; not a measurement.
{"material": "P2₁/c Ba₃As₁₄(010) on Ia-3 In₂O₃(110)", "family": "junctions of semiconductors and insulators", "design": {"substrate": "In2O3", "film": "Ba3As14", "fit": 1}, "method": "One abrupt interface between two stoichiometric slabs in vacuum, at 0 K, with the film strained to the substrate. Indices are on the axes of each space group's standard setting. Each crystal was relaxed beforehand in r²SCAN+rVV10 in VASP. The learned potential PET-MAD ranked its faces and endings, and with D3 chose the arrangement, and but for magnetic metals and some other magnets set the film's thinning and inner displacements and each slab's far face, which DFT holds as they are. r²SCAN+rVV10 in our DFT code (PAW, 480 eV, dipole correction) relaxed up to 6 Å on each side of the interface, and the same atoms of each slab alone, for up to three pairs of endings. The values are those of the pair with the highest work of separation less the cost of its two cuts, which is the potential's less what the bare slabs gain in DFT. Band edges are those of the unstrained bulk crystals in HSE06, plus any spin–orbit shift from r²SCAN in VASP, lined up by the atoms' potentials in each slab's middle, and followed to the interface along any field there.", "check_against_measurements": {"summary": "The valence offsets were compared with published measurements on 103 pairs, whatever face was measured, and the conduction offsets on 40, many of them derived from measured gaps. They were 0.91 and 0.93 eV off (root mean square). Half of the valence offsets were within 0.38 eV, but 19 missed by over 1 eV, and the worst by 3.9 eV. Sorted afterwards, those with a face that is said to be made neutral by a partly filled plane, or with a warning of a field, did no better than predicting no change, and those with a gap of over 6 eV were about 1.2 eV off. The work and the dipole are unchecked. About a fifth of the library was added after this comparison: most of its magnets, ordered alloys and semimetals, every crystal of over 24 atoms, and those with Pr, Nd or a noble gas.", "properties": {"valence offset": {"bar": "missed, with a mean error in a change of 0.92 eV, against a bar of 0.35 and 1.76 for predicting no change", "least_change_taken_as_resolved": "0.95 eV"}, "conduction offset": {"bar": "missed, with a mean error in a change of 0.70 eV, against a bar of 0.35 and 1.42 for predicting no change", "least_change_taken_as_resolved": "0.95 eV"}}}, "warnings": ["Only those faces of In₂O₃ that have small cells were tried, so it may have one of lower energy.", "Only those faces of Ba₃As₁₄ that have small cells were tried, so it may have one of lower energy.", "Nothing tests how far the two crystals would react in time, or whether this interface could be grown. Other faces, endings or oxygen contents can give very different values."], "caution": "Some of these results are doubtful; see the notes after them.", "substrate": {"formula": "In2O3", "space_group": "Ia-3", "lattice_lengths_A": [10.15, 10.15, 10.15], "face": "(110)", "cells_in_the_ending": 1, "outer_planes_before_relaxing": "In₃O₃, InO₃ at 0.4 Å, InO₃ at 1.8 Å, In₃O₂ at 2.1 Å", "on_the_relaxed_bare_face": "each element's outermost atom lies at a depth of 0.0 Å for O and 0.2 Å for In", "hse06_gap_eV": 2.6, "r2scan_rvv10_gap_without_spin_orbit_coupling_eV": 1.61, "spin_orbit_coupling_included": true, "bare_ionisation_energy_eV": 7.12, "bare_electron_affinity_eV": 4.51}, "film": {"formula": "Ba3As14", "space_group": "P2_1/c", "lattice_lengths_A": [6.878, 13.681, 12.175], "face": "(010)", "cells_in_the_ending": 1, "outer_planes_before_relaxing": "As, As at 0.8 Å, As at 1.3 Å, BaAs at 1.8 Å (the cut goes through a plane of As₂, and leaves it partly filled, with As)", "on_the_relaxed_bare_face": "each element's outermost atom lies at a depth of 0.0 Å for As and 2.2 Å for Ba", "note": "The lattice lengths are the unstrained crystal's, and the bare levels the strained film's.", "hse06_gap_eV": 1.76, "r2scan_rvv10_gap_without_spin_orbit_coupling_eV": 1.4, "spin_orbit_coupling_included": true, "bare_ionisation_energy_eV": 5.54, "bare_electron_affinity_eV": 3.78}, "fit": "2 cells of Ba₃As₁₄(010) on 2 of In₂O₃(110), with [101] along [001], in 145.7 Å² and 376 atoms; the film is strained by +4.4% and +0.8% in the plane and −1.4% along its normal", "values": {"valence_offset_eV": 2.2, "conduction_offset_eV": 1.36, "work_of_separation_J_per_m2": 0.8, "shortest_distance_across_A": 2.47, "interface_dipole_eV": 0.63, "alignment": "staggered (type II), with the lower conduction edge in In₂O₃ and the higher valence edge in Ba₃As₁₄"}, "standard_errors": {"valence_offset_eV": 0.31, "conduction_offset_eV": 0.31, "interface_dipole_eV": 0.33, "shortest_distance_across_A": 0.32}, "definitions": {"valence_offset_eV": "The film's valence edge less the substrate's.", "conduction_offset_eV": "The film's conduction edge less the substrate's.", "work_of_separation_J_per_m2": "The energy to part the interface into two relaxed slabs, with the film still strained.", "shortest_distance_across_A": "The shortest distance between an atom of the substrate and one of the film.", "interface_dipole_eV": "How far joining raises the film's levels against the substrate's, from where a common vacuum level puts them.", "standard_errors": "Rough allowances for tied endings, a field in a slab, charge in r²SCAN's bands or a semimetal's gap on the k-mesh. They aren't statistical, and leave out the method's own error."}, "search": ["the learned potential PET-MAD, with D3's dispersion, relaxed 64 placings of 2 pairs of endings, and has a work of separation of 0.83 J/m² for this one", "In₂O₃ ends, before relaxing and in one cell of its face, in In₃O₃, InO₃ at 0.4 Å, InO₃ at 1.8 Å, In₃O₂ at 2.1 Å", "Ba₃As₁₄ ends, before relaxing and in one cell of its face, in As, As at 0.8 Å, As at 1.3 Å, BaAs at 1.8 Å (the cut goes through a plane of As₂, and leaves it partly filled, with As)"], "other_endings": ["in the same DFT with In₂O₃ ending in InO₃, In₃O₂ at 0.4 Å, O at 0.6 Å, In₃O₃ at 2.0 Å, which ranks 0.00 J/m² behind: valence offset +1.72 eV, conduction offset +0.87 eV, dipole +0.11 eV and work of separation 0.80 J/m², with a bare ionisation energy of 7.15 eV for In₂O₃ and As–O nearest across (its joined cell's furthest atom, of Ba, moved 2.99 Å; less sure, for a field in a slab and a rearranged joined cell)", "another pair of endings ties with the first, in this ranking or in the potential's alone, so its values could have come first"], "bonding": "shortest distance across 2.47 Å (Ba–O, the film's atom first); contacts within 1.17 times their covalent radii and 0.7 Å of both atoms' shortest: Ba–O 3.4 per nm² at 2.47–2.71 Å, As–In 3.4 per nm² at 2.57–2.99 Å", "structure": {"cell_A": [[5.86, 8.288, 0.0], [-11.721, 8.288, 0.0], [0.0, 0.0, 64.0]], "symbols": "O O In O In In O In O O In O O O In In O O O In O O In O In In O In O O In O O O In In O O O In O O In O In In O In O O In O O O In In O O O In O O In O In In O In O O In O O O In In O O O In O O In O In In O In O O In O O O In In O O O In O O In O In In O In O O In O O O In In O O O In O O In O In In O In O O In O O O In In O O O In O O In O In In O In O O In O O O In In O O O In O O In O In In O In O O In O O O In In O O O In O O In O In In O In O O In O O O In In O O O In O O In O In In O In O O In O O O In In O O O In O O In O In In O In O O In O O O In In O O O In As As As Ba As As As As Ba As As As As Ba As As As As As As Ba As As As As Ba As As As As Ba As As As As As As Ba As As As As Ba As As As As Ba As As As As As As Ba As As As As Ba As As As As Ba As As As As As As Ba As As As As Ba As As As As Ba As As As As As As Ba As As As As Ba As As As As Ba As As As As As As Ba As As As As Ba As As As As Ba As As As As As As Ba As As As As Ba As As As As Ba As As As", "substrate_atoms": 240, "positions_from_the_learned_potential_A": [[-6.48, 12.33, 7.42], [-3.75, 10.37, 7.48], [1.26, 2.32, 7.72], [2.67, 6.65, 7.65], [-7.33, 8.29, 7.83], [-1.46, 4.17, 7.84], [-8.45, 10.03, 7.65], [-7.07, 14.3, 8.01], [-2.01, 6.25, 7.95], [0.71, 4.32, 7.93], [-7.15, 11.26, 9.16], [0.42, 7.23, 9.34], [-10.74, 9.48, 9.44], [-6.31, 9.25, 9.4], [-4.19, 9.6, 9.49], [1.67, 5.47, 9.42], [4.9, 7.5, 9.64], [-5.02, 11.64, 9.72], [-7.99, 13.17, 9.65], [-1.68, 7.34, 9.74], [0.86, 4.14, 10.94], [-8.1, 10.58, 11.0], [-7.53, 8.43, 11.08], [-5.19, 14.15, 11.24], [-10.25, 10.35, 11.34], [4.38, 6.21, 11.3], [2.23, 6.55, 11.34], [-1.25, 4.0, 11.55], [-3.61, 10.13, 11.57], [-9.62, 8.26, 11.62], [1.66, 5.04, 12.84], [5.01, 7.53, 12.92], [-6.71, 9.04, 12.92], [-7.83, 13.23, 12.98], [-7.52, 11.12, 13.08], [-1.66, 6.97, 13.08], [-5.43, 11.53, 13.18], [1.97, 2.9, 13.24], [-0.43, 5.16, 13.25], [-4.59, 9.46, 13.33], [-0.69, 8.17, 14.56], [1.97, 6.18, 14.62], [4.2, 6.35, 14.64], [-0.43, 2.22, 14.82], [-1.47, 4.14, 14.88], [-7.33, 8.29, 14.88], [-5.43, 14.35, 14.94], [-10.06, 10.22, 15.12], [-7.83, 10.39, 15.14], [-5.17, 8.4, 15.2], [-1.27, 7.11, 16.43], [-5.43, 11.42, 16.51], [-7.83, 13.67, 16.51], [-0.43, 5.05, 16.57], [1.66, 5.46, 16.67], [-4.2, 9.6, 16.67], [1.97, 3.35, 16.77], [0.85, 7.53, 16.83], [-10.87, 9.04, 16.84], [-7.52, 11.53, 16.91], [3.78, 8.29, 18.14], [-2.24, 6.44, 18.21], [-4.59, 12.57, 18.23], [-8.1, 10.02, 18.4], [4.4, 6.22, 18.47], [1.47, 2.07, 18.47], [-0.69, 2.41, 18.53], [1.66, 8.15, 18.71], [2.24, 5.99, 18.73], [-6.71, 12.43, 18.79], [-4.2, 9.18, 20.02], [2.08, 3.39, 20.1], [-0.85, 4.9, 20.1], [-10.76, 9.08, 20.16], [-1.66, 6.97, 20.26], [-7.52, 11.12, 20.26], [0.43, 7.38, 20.36], [4.9, 7.04, 20.42], [-6.29, 9.3, 20.43], [1.27, 5.32, 20.5], [-6.55, 12.32, 21.73], [-3.89, 10.32, 21.8], [1.27, 2.21, 21.82], [2.5, 6.37, 21.99], [-7.33, 8.29, 22.06], [-1.47, 4.14, 22.06], [-8.36, 10.21, 22.12], [-7.13, 14.36, 22.3], [-1.97, 6.25, 22.32], [0.69, 4.26, 22.38], [-7.13, 11.25, 23.59], [0.42, 7.27, 23.69], [-10.74, 9.5, 23.69], [-6.3, 9.15, 23.78], [-4.22, 9.58, 23.79], [1.67, 5.46, 23.8], [4.91, 7.49, 23.96], [-5.02, 11.67, 24.03], [-7.95, 13.18, 24.01], [-1.67, 7.36, 24.08], [0.82, 4.12, 25.28], [-8.16, 10.52, 25.32], [-7.55, 8.38, 25.44], [-5.18, 14.16, 25.6], [-10.27, 10.32, 25.64], [-7.3, 14.51, 25.64], [2.27, 6.62, 25.65], [-1.24, 3.94, 25.97], [-3.64, 10.08, 25.83], [-9.67, 8.28, 26.05], [1.83, 5.0, 26.96], [4.99, 7.53, 27.32], [-6.87, 9.02, 27.38], [-7.85, 13.13, 27.15], [-7.57, 11.06, 27.31], [-1.41, 7.0, 27.41], [-5.43, 11.38, 27.52], [1.91, 2.87, 27.66], [-0.07, 5.33, 27.72], [-4.81, 9.38, 27.39], [-3.55, 4.04, 7.42], [-0.82, 2.08, 7.48], [-1.67, 10.61, 7.72], [-6.12, 6.65, 7.65], [1.46, 8.29, 7.83], [-4.39, 12.45, 7.84], [0.34, 10.03, 7.65], [-4.14, 6.02, 8.01], [-4.94, 14.54, 7.95], [-2.22, 12.61, 7.93], [1.64, 11.26, 9.16], [-8.37, 7.23, 9.34], [-1.95, 9.48, 9.44], [2.49, 9.25, 9.4], [-1.26, 1.32, 9.49], [-7.12, 5.47, 9.42], [-3.89, 7.5, 9.64], [-2.09, 3.36, 9.72], [-5.06, 4.88, 9.65], [-4.61, 15.63, 9.74], [-2.07, 12.43, 10.94], [0.69, 10.58, 11.0], [1.26, 8.43, 11.08], [-2.26, 5.86, 11.24], [-1.46, 10.35, 11.34], [-4.41, 6.21, 11.3], [-6.56, 6.55, 11.34], [-4.18, 12.28, 11.55], [-0.68, 1.84, 11.57], [-0.83, 8.26, 11.62], [-1.27, 13.33, 12.84], [-3.78, 7.53, 12.92], [2.08, 9.04, 12.92], [-4.9, 4.94, 12.98], [1.27, 11.12, 13.08], [-4.59, 15.26, 13.08], [-2.5, 3.24, 13.18], [-0.96, 11.19, 13.24], [-3.36, 13.45, 13.25], [4.2, 9.46, 13.33], [-9.48, 8.17, 14.56], [-6.82, 6.18, 14.62], [-4.59, 6.35, 14.64], [-3.36, 10.51, 14.82], [-4.4, 12.43, 14.88], [1.47, 8.29, 14.88], [-2.5, 6.06, 14.94], [-1.27, 10.22, 15.12], [0.96, 10.39, 15.14], [3.62, 8.4, 15.2], [-10.06, 7.11, 16.43], [-2.5, 3.13, 16.51], [-4.9, 5.39, 16.51], [-3.36, 13.34, 16.57], [-7.13, 5.46, 16.67], [-1.27, 1.31, 16.67], [-0.96, 11.64, 16.77], [-7.94, 7.53, 16.83], [-2.08, 9.04, 16.84], [1.27, 11.53, 16.91], [-5.01, 8.29, 18.14], [-5.17, 14.73, 18.21], [-1.66, 4.28, 18.23], [0.69, 10.02, 18.4], [-4.4, 6.22, 18.47], [-1.47, 10.36, 18.47], [-3.62, 10.7, 18.53], [-7.13, 8.15, 18.71], [-6.55, 5.99, 18.73], [-3.78, 4.15, 18.79], [-1.27, 0.9, 20.02], [-0.85, 11.67, 20.1], [-3.78, 13.19, 20.1], [-1.97, 9.08, 20.16], [-4.59, 15.26, 20.26], [1.27, 11.12, 20.26], [-8.36, 7.38, 20.36], [-3.89, 7.04, 20.42], [2.5, 9.3, 20.43], [-1.66, 13.61, 20.5], [-3.62, 4.03, 21.73], [-0.96, 2.04, 21.8], [-1.66, 10.5, 21.82], [-6.29, 6.37, 21.99], [1.47, 8.29, 22.06], [-4.4, 12.43, 22.06], [0.43, 10.21, 22.12], [-4.2, 6.08, 22.3], [-4.9, 14.54, 22.32], [-2.24, 12.54, 22.38], [-4.19, 2.99, 23.59], [-8.36, 7.27, 23.74], [-1.99, 9.48, 23.65], [2.51, 9.21, 23.73], [-1.26, 1.31, 23.78], [-7.12, 5.46, 23.82], [-3.85, 7.45, 24.06], [-2.08, 3.43, 24.06], [-5.0, 4.92, 24.05], [-4.59, 15.66, 24.08], [-2.17, 12.42, 25.21], [0.64, 10.58, 25.34], [1.27, 8.46, 25.34], [-2.23, 5.83, 25.82], [-1.52, 10.36, 25.54], [-4.39, 6.18, 25.75], [-6.53, 6.53, 25.77], [-4.24, 12.28, 25.95], [-0.7, 1.81, 25.8], [-0.84, 8.29, 25.93], [-1.33, 13.19, 27.04], [-3.9, 7.52, 27.55], [2.0, 9.14, 27.25], [-4.99, 4.83, 27.41], [0.98, 10.96, 27.48], [-4.62, 15.21, 27.42], [-1.88, 3.05, 27.92], [-1.14, 11.12, 27.48], [-3.27, 13.59, 27.58], [4.04, 9.31, 27.38], [-6.91, 6.09, 56.58], [-7.43, 8.28, 55.67], [-5.22, 9.22, 55.25], [-3.01, 13.01, 54.4], [0.48, 1.2, 54.95], [1.58, 3.24, 54.08], [-8.08, 7.63, 53.39], [4.4, 6.46, 52.86], [-6.94, 10.6, 52.72], [-6.14, 6.38, 52.74], [-5.45, 13.55, 52.03], [-3.53, 9.79, 51.74], [-2.36, 11.88, 50.89], [-10.12, 8.23, 50.67], [-8.64, 12.18, 50.29], [-6.37, 12.97, 49.84], [-6.9, 8.99, 49.8], [4.82, 6.92, 49.05], [-6.38, 6.76, 49.0], [-2.79, 14.25, 48.56], [-4.26, 10.29, 48.16], [-8.23, 9.81, 47.96], [-9.38, 7.73, 47.09], [-5.48, 7.39, 46.82], [-6.37, 12.54, 46.14], [-1.03, 12.65, 46.05], [-7.37, 8.61, 45.96], [3.45, 5.47, 45.29], [-4.36, 13.42, 44.99], [-5.52, 11.35, 44.13], [-9.49, 10.86, 43.92], [-5.11, 15.2, 43.55], [-7.38, 14.4, 43.11], [-6.86, 5.98, 43.07], [-6.85, 12.18, 42.29], [-7.38, 8.2, 42.24], [-5.11, 8.99, 41.8], [-3.63, 12.94, 41.43], [0.33, 0.99, 41.25], [1.49, 3.06, 40.37], [-8.27, 7.55, 40.06], [4.35, 6.54, 39.4], [-6.88, 10.59, 39.31], [-6.38, 6.31, 39.22], [-5.48, 13.61, 38.54], [-3.52, 9.8, 38.26], [-2.37, 11.89, 37.39], [-10.12, 8.23, 37.19], [-8.64, 12.18, 36.8], [-6.37, 12.97, 36.35], [-6.9, 8.99, 36.31], [4.82, 6.92, 35.56], [-6.38, 6.76, 35.52], [-2.79, 14.25, 35.07], [-4.28, 10.2, 34.75], [-8.19, 9.83, 34.46], [-9.35, 7.76, 33.62], [-5.48, 7.35, 33.27], [-5.19, 12.88, 32.77], [-1.01, 12.66, 32.79], [-7.33, 8.63, 32.47], [-7.53, 13.47, 32.24], [-3.85, 13.67, 30.87], [-5.06, 11.59, 30.56], [0.09, 3.5, 29.45], [-5.06, 15.58, 30.05], [4.38, 6.43, 29.99], [-7.35, 12.31, 30.07], [-1.05, 1.95, 56.58], [-1.57, 4.14, 55.67], [0.64, 5.08, 55.25], [2.85, 8.87, 54.4], [-5.38, 5.34, 54.95], [-4.28, 7.38, 54.08], [-2.22, 3.48, 53.39], [-1.46, 10.6, 52.86], [-1.08, 6.45, 52.72], [-0.28, 2.24, 52.74], [0.41, 9.4, 52.03], [2.33, 5.65, 51.74], [3.5, 7.73, 50.89], [-4.26, 4.09, 50.67], [-2.78, 8.03, 50.29], [-0.51, 8.83, 49.84], [-1.04, 4.84, 49.8], [-1.04, 11.06, 49.05], [-0.52, 2.61, 49.0], [3.07, 10.11, 48.56], [1.6, 6.15, 48.16], [-2.37, 5.67, 47.96], [-3.52, 3.58, 47.09], [0.38, 3.24, 46.82], [-0.51, 8.39, 46.14], [4.83, 8.51, 46.05], [-1.51, 4.46, 45.96], [-2.41, 9.61, 45.29], [1.5, 9.28, 44.99], [0.34, 7.21, 44.13], [-3.63, 6.72, 43.92], [0.75, 11.06, 43.55], [-1.52, 10.26, 43.11], [-1.0, 1.83, 43.07], [-0.99, 8.03, 42.29], [-1.52, 4.05, 42.24], [0.75, 4.84, 41.8], [2.23, 8.79, 41.43], [-5.53, 5.13, 41.25], [-4.37, 7.2, 40.37], [-2.41, 3.4, 40.06], [-1.51, 10.69, 39.4], [-1.02, 6.44, 39.31], [-0.52, 2.17, 39.22], [0.38, 9.47, 38.54], [2.34, 5.66, 38.26], [3.49, 7.74, 37.39], [-4.26, 4.09, 37.19], [-2.78, 8.03, 36.8], [-0.51, 8.83, 36.35], [-1.04, 4.84, 36.31], [-1.04, 11.06, 35.56], [-0.52, 2.61, 35.52], [3.07, 10.11, 35.07], [1.6, 6.04, 34.72], [-2.36, 5.7, 34.49], [-3.54, 3.6, 33.65], [0.35, 3.21, 33.26], [0.09, 8.49, 32.93], [4.94, 8.51, 32.76], [-1.54, 4.49, 32.49], [-2.0, 9.56, 32.47], [1.71, 9.3, 31.26], [0.59, 7.11, 30.9], [-4.38, 6.06, 29.53], [0.44, 10.98, 30.14], [-1.82, 10.0, 30.1], [-1.53, 7.61, 29.89]], "relaxed_positions_A": [[-6.48, 12.33, 7.42], [-3.75, 10.37, 7.48], [1.26, 2.32, 7.72], [2.67, 6.65, 7.65], [-7.33, 8.29, 7.83], [-1.46, 4.17, 7.84], [-8.45, 10.03, 7.65], [-7.07, 14.3, 8.01], [-2.01, 6.25, 7.95], [0.71, 4.32, 7.93], [-7.15, 11.26, 9.16], [0.42, 7.23, 9.34], [-10.74, 9.48, 9.44], [-6.31, 9.25, 9.4], [-4.19, 9.6, 9.49], [1.67, 5.47, 9.42], [4.9, 7.5, 9.64], [-5.02, 11.64, 9.72], [-7.99, 13.17, 9.65], [-1.68, 7.34, 9.74], [0.86, 4.14, 10.94], [-8.1, 10.58, 11.0], [-7.53, 8.43, 11.08], [-5.19, 14.15, 11.24], [-10.25, 10.35, 11.34], [4.38, 6.21, 11.3], [2.23, 6.55, 11.34], [-1.25, 4.0, 11.55], [-3.61, 10.13, 11.57], [-9.62, 8.26, 11.62], [1.66, 5.04, 12.84], [5.01, 7.53, 12.92], [-6.71, 9.04, 12.92], [-7.83, 13.23, 12.98], [-7.52, 11.12, 13.08], [-1.66, 6.97, 13.08], [-5.43, 11.53, 13.18], [1.97, 2.9, 13.24], [-0.43, 5.16, 13.25], [-4.59, 9.46, 13.33], [-0.69, 8.17, 14.56], [1.97, 6.18, 14.62], [4.2, 6.35, 14.64], [-0.43, 2.22, 14.82], [-1.47, 4.14, 14.88], [-7.33, 8.29, 14.88], [-5.43, 14.35, 14.94], [-10.06, 10.22, 15.12], [-7.83, 10.39, 15.14], [-5.17, 8.4, 15.2], [-1.27, 7.11, 16.43], [-5.43, 11.42, 16.51], [-7.83, 13.67, 16.51], [-0.43, 5.05, 16.57], [1.66, 5.46, 16.67], [-4.2, 9.6, 16.67], [1.97, 3.35, 16.77], [0.85, 7.53, 16.83], [-10.87, 9.04, 16.84], [-7.52, 11.53, 16.91], [3.78, 8.29, 18.14], [-2.24, 6.44, 18.21], [-4.59, 12.57, 18.23], [-8.1, 10.02, 18.4], [4.4, 6.22, 18.47], [1.47, 2.07, 18.47], [-0.69, 2.41, 18.53], [1.66, 8.15, 18.71], [2.24, 5.99, 18.73], [-6.71, 12.43, 18.79], [-4.2, 9.18, 20.02], [2.08, 3.39, 20.1], [-0.85, 4.9, 20.1], [-10.76, 9.08, 20.16], [-1.66, 6.97, 20.26], [-7.52, 11.12, 20.26], [0.43, 7.38, 20.36], [4.9, 7.04, 20.42], [-6.29, 9.3, 20.43], [1.27, 5.32, 20.5], [-6.55, 12.32, 21.73], [-3.89, 10.32, 21.8], [1.27, 2.21, 21.82], [2.5, 6.37, 21.99], [-7.33, 8.29, 22.06], [-1.47, 4.14, 22.06], [-8.36, 10.21, 22.12], [-7.13, 14.36, 22.3], [-1.97, 6.25, 22.32], [0.69, 4.26, 22.38], [-7.12, 11.25, 23.62], [0.4, 7.28, 23.66], [-10.76, 9.52, 23.69], [-6.3, 9.18, 23.78], [-4.21, 9.62, 23.86], [1.67, 5.47, 23.81], [4.89, 7.5, 23.95], [-5.0, 11.68, 23.99], [-7.94, 13.18, 24.0], [-1.69, 7.39, 24.07], [0.79, 4.14, 25.25], [-8.2, 10.54, 25.33], [-7.54, 8.43, 25.49], [-5.19, 14.19, 25.56], [-10.3, 10.33, 25.67], [-7.32, 14.5, 25.66], [2.24, 6.62, 25.61], [-1.3, 3.99, 25.95], [-3.62, 10.12, 25.91], [-9.68, 8.29, 26.07], [1.7, 5.04, 26.97], [5.0, 7.57, 27.28], [-6.83, 9.1, 27.39], [-7.99, 13.19, 27.18], [-7.63, 11.13, 27.34], [-1.57, 7.05, 27.4], [-5.58, 11.58, 27.23], [1.8, 2.9, 27.66], [-0.26, 5.25, 27.63], [-4.78, 9.65, 27.63], [-3.55, 4.04, 7.42], [-0.82, 2.08, 7.48], [-1.67, 10.61, 7.72], [-6.12, 6.65, 7.65], [1.46, 8.29, 7.83], [-4.39, 12.45, 7.84], [0.34, 10.03, 7.65], [-4.14, 6.02, 8.01], [-4.94, 14.54, 7.95], [-2.22, 12.61, 7.93], [1.64, 11.26, 9.16], [-8.37, 7.23, 9.34], [-1.95, 9.48, 9.44], [2.49, 9.25, 9.4], [-1.26, 1.32, 9.49], [-7.12, 5.47, 9.42], [-3.89, 7.5, 9.64], [-2.09, 3.36, 9.72], [-5.06, 4.88, 9.65], [-4.61, 15.63, 9.74], [-2.07, 12.43, 10.94], [0.69, 10.58, 11.0], [1.26, 8.43, 11.08], [-2.26, 5.86, 11.24], [-1.46, 10.35, 11.34], [-4.41, 6.21, 11.3], [-6.56, 6.55, 11.34], [-4.18, 12.28, 11.55], [-0.68, 1.84, 11.57], [-0.83, 8.26, 11.62], [-1.27, 13.33, 12.84], [-3.78, 7.53, 12.92], [2.08, 9.04, 12.92], [-4.9, 4.94, 12.98], [1.27, 11.12, 13.08], [-4.59, 15.26, 13.08], [-2.5, 3.24, 13.18], [-0.96, 11.19, 13.24], [-3.36, 13.45, 13.25], [4.2, 9.46, 13.33], [-9.48, 8.17, 14.56], [-6.82, 6.18, 14.62], [-4.59, 6.35, 14.64], [-3.36, 10.51, 14.82], [-4.4, 12.43, 14.88], [1.47, 8.29, 14.88], [-2.5, 6.06, 14.94], [-1.27, 10.22, 15.12], [0.96, 10.39, 15.14], [3.62, 8.4, 15.2], [-10.06, 7.11, 16.43], [-2.5, 3.13, 16.51], [-4.9, 5.39, 16.51], [-3.36, 13.34, 16.57], [-7.13, 5.46, 16.67], [-1.27, 1.31, 16.67], [-0.96, 11.64, 16.77], [-7.94, 7.53, 16.83], [-2.08, 9.04, 16.84], [1.27, 11.53, 16.91], [-5.01, 8.29, 18.14], [-5.17, 14.73, 18.21], [-1.66, 4.28, 18.23], [0.69, 10.02, 18.4], [-4.4, 6.22, 18.47], [-1.47, 10.36, 18.47], [-3.62, 10.7, 18.53], [-7.13, 8.15, 18.71], [-6.55, 5.99, 18.73], [-3.78, 4.15, 18.79], [-1.27, 0.9, 20.02], [-0.85, 11.67, 20.1], [-3.78, 13.19, 20.1], [-1.97, 9.08, 20.16], [-4.59, 15.26, 20.26], [1.27, 11.12, 20.26], [-8.36, 7.38, 20.36], [-3.89, 7.04, 20.42], [2.5, 9.3, 20.43], [-1.66, 13.61, 20.5], [-3.62, 4.03, 21.73], [-0.96, 2.04, 21.8], [-1.66, 10.5, 21.82], [-6.29, 6.37, 21.99], [1.47, 8.29, 22.06], [-4.4, 12.43, 22.06], [0.43, 10.21, 22.12], [-4.2, 6.08, 22.3], [-4.9, 14.54, 22.32], [-2.24, 12.54, 22.38], [-4.2, 3.01, 23.6], [-8.36, 7.3, 23.73], [-1.98, 9.51, 23.67], [2.5, 9.22, 23.72], [-1.27, 1.31, 23.79], [-7.12, 5.48, 23.82], [-3.87, 7.49, 24.01], [-2.09, 3.43, 24.03], [-4.98, 4.95, 24.05], [-4.6, 15.68, 24.09], [-2.1, 12.4, 25.19], [0.69, 10.61, 25.35], [1.23, 8.46, 25.34], [-2.28, 5.88, 25.73], [-1.49, 10.35, 25.61], [-4.42, 6.29, 25.75], [-6.54, 6.56, 25.73], [-4.19, 12.33, 25.88], [-0.73, 1.86, 25.82], [-0.86, 8.29, 25.92], [-1.27, 13.18, 27.02], [-3.86, 7.64, 27.5], [1.91, 9.04, 27.26], [-4.97, 4.95, 27.44], [1.19, 11.05, 27.48], [-4.63, 15.16, 27.42], [-2.27, 3.04, 27.75], [-0.99, 11.14, 27.51], [-3.2, 13.6, 27.48], [3.93, 9.27, 27.29], [-6.86, 5.96, 56.59], [-7.37, 8.15, 55.67], [-5.17, 9.09, 55.25], [-2.96, 12.88, 54.41], [0.53, 1.07, 54.95], [1.63, 3.11, 54.08], [-8.03, 7.49, 53.39], [4.45, 6.33, 52.87], [-6.88, 10.47, 52.73], [-6.08, 6.25, 52.75], [-5.39, 13.41, 52.03], [-3.47, 9.66, 51.74], [-2.3, 11.75, 50.9], [-10.07, 8.1, 50.68], [-8.59, 12.05, 50.3], [-6.32, 12.84, 49.85], [-6.84, 8.86, 49.8], [4.87, 6.79, 49.05], [-6.32, 6.63, 49.01], [-2.73, 14.12, 48.56], [-4.2, 10.16, 48.17], [-8.17, 9.68, 47.97], [-9.32, 7.6, 47.1], [-5.42, 7.26, 46.82], [-6.32, 12.41, 46.14], [-0.97, 12.52, 46.06], [-7.31, 8.48, 45.96], [3.5, 5.34, 45.29], [-4.31, 13.29, 45.0], [-5.47, 11.22, 44.13], [-9.44, 10.73, 43.93], [-5.06, 15.07, 43.56], [-7.33, 14.27, 43.11], [-6.81, 5.85, 43.07], [-6.8, 12.04, 42.3], [-7.33, 8.07, 42.25], [-5.05, 8.86, 41.81], [-3.57, 12.81, 41.44], [0.38, 0.86, 41.25], [1.55, 2.92, 40.37], [-8.22, 7.41, 40.07], [4.4, 6.41, 39.4], [-6.83, 10.45, 39.31], [-6.32, 6.18, 39.23], [-5.43, 13.48, 38.55], [-3.47, 9.67, 38.26], [-2.32, 11.75, 37.4], [-10.07, 8.1, 37.19], [-8.59, 12.05, 36.81], [-6.32, 12.84, 36.36], [-6.84, 8.86, 36.32], [4.87, 6.79, 35.57], [-6.32, 6.63, 35.52], [-2.73, 14.12, 35.08], [-4.29, 10.19, 34.64], [-8.1, 9.72, 34.44], [-9.24, 7.61, 33.57], [-5.36, 7.24, 33.32], [-5.22, 13.11, 33.04], [-0.98, 12.62, 32.79], [-7.21, 8.49, 32.45], [-7.5, 12.96, 32.28], [-3.99, 12.91, 30.95], [-5.0, 10.75, 30.39], [-0.12, 3.43, 29.34], [-5.16, 14.83, 29.99], [4.32, 5.66, 29.93], [-7.31, 11.5, 30.29], [-1.0, 1.82, 56.59], [-1.51, 4.01, 55.67], [0.69, 4.94, 55.25], [2.9, 8.74, 54.41], [-5.33, 5.21, 54.95], [-4.23, 7.25, 54.08], [-2.17, 3.35, 53.39], [-1.41, 10.47, 52.87], [-1.02, 6.32, 52.73], [-0.22, 2.11, 52.75], [0.47, 9.27, 52.03], [2.39, 5.52, 51.74], [3.56, 7.6, 50.9], [-4.21, 3.96, 50.68], [-2.73, 7.9, 50.3], [-0.46, 8.7, 49.85], [-0.98, 4.71, 49.8], [-0.99, 10.93, 49.05], [-0.46, 2.48, 49.01], [3.13, 9.98, 48.56], [1.66, 6.02, 48.17], [-2.31, 5.54, 47.97], [-3.46, 3.45, 47.1], [0.44, 3.11, 46.82], [-0.46, 8.26, 46.14], [4.89, 8.38, 46.06], [-1.45, 4.33, 45.96], [-2.36, 9.48, 45.29], [1.55, 9.15, 45.0], [0.39, 7.07, 44.13], [-3.57, 6.59, 43.93], [0.8, 10.93, 43.56], [-1.47, 10.13, 43.11], [-0.95, 1.7, 43.07], [-0.94, 7.9, 42.3], [-1.47, 3.92, 42.25], [0.81, 4.71, 41.81], [2.29, 8.66, 41.44], [-5.48, 5.0, 41.25], [-4.31, 7.07, 40.37], [-2.35, 3.27, 40.07], [-1.46, 10.55, 39.4], [-0.97, 6.31, 39.31], [-0.46, 2.04, 39.23], [0.43, 9.34, 38.55], [2.39, 5.53, 38.26], [3.54, 7.61, 37.4], [-4.21, 3.96, 37.19], [-2.73, 7.9, 36.81], [-0.46, 8.7, 36.36], [-0.98, 4.71, 36.32], [-0.99, 10.93, 35.57], [-0.46, 2.48, 35.52], [3.13, 9.98, 35.08], [1.65, 5.82, 34.66], [-2.29, 5.58, 34.49], [-3.47, 3.47, 33.66], [0.37, 3.0, 33.25], [0.37, 8.38, 32.88], [5.12, 8.1, 32.68], [-1.47, 4.33, 32.5], [-1.73, 9.43, 32.53], [1.89, 9.16, 31.12], [0.7, 7.03, 30.75], [-4.6, 6.4, 29.5], [0.62, 10.93, 30.14], [-1.63, 9.99, 30.19], [-1.47, 7.59, 29.91]], "largest_force_eV_per_A": 0.045}, "notes_on_the_results": {"warnings": ["Ba₃As₁₄'s bare levels, and so the dipole, are those of its partly filled plane, and may be far from a real surface's. So may the line-up, where the crystals hardly bond.", "In r²SCAN's narrower gaps the two crystals' bands overlap, so charge that passes between them may make the offsets too small.", "The joined cell has rearranged, moving an atom of Ba in Ba₃As₁₄ by 2.8 Å, and another search could end elsewhere."]}, "run_times": ["structure search with the learned potential PET-MAD and D3 (376 atoms): 1,887 s on 16 vCPUs (AMD EPYC).", "r²SCAN+rVV10 potentials and edges of a bulk crystal in our DFT code, 2 runs (34 to 40 atoms): 16 to 42 s each on 16 vCPUs (AMD EPYC, Intel Xeon).", "HSE06 band edges of a bulk crystal in our DFT code, 2 runs (34 to 40 atoms): 15 to 66 s each on 60 vCPUs (AMD EPYC, Intel Xeon).", "r²SCAN+rVV10 relaxation of a slab in our DFT code, 2 runs (376 atoms): 1,878 to 3,674 s each on 60 vCPUs (AMD EPYC, Intel Xeon).", "r²SCAN+rVV10 single point of a slab in our DFT code, 2 runs (376 atoms): 420 to 712 s each on 60 vCPUs (AMD EPYC, Intel Xeon).", "r²SCAN+rVV10 relaxation of a slab in our DFT code, 3 runs (136 to 240 atoms): 251 to 563 s each on 16 vCPUs (AMD EPYC).", "r²SCAN+rVV10 single point of a slab in our DFT code, 3 runs (136 to 240 atoms): 132 to 187 s each on 16 vCPUs (AMD EPYC, Intel Xeon)."]}